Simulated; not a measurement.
{"formula": "Ag2As2O7", "space_group": "C2/c", "property": "effective masses", "method": {"name": "r²SCAN without spin–orbit coupling or phonons, as the bare bands' conductivity masses, averaged over each edge's carriers at 300 K", "program": "The DFT code and BoltzTraP2 26.3.1", "known_error": "We have no test on magnets or on bands as narrow as its holes', whose masses depend strongly on the functional, and whose real carriers often hop as small polarons."}, "notes": ["A carrier's mass is the harmonic mean over directions.", "The distance to the next band is the least at one k-point, among the states within 0.1 eV of the edge.", "The moments are held in their order, which a real crystal may have lost at 300 K. Another order, even of nearly the same energy, can halve or double a heavy mass.", "Values are capped at 50 mₑ. A heavier mass is only rough, and the interpolation's noise can make it far too light.", "The remaining notes are on the crystal's structure and ground state.", "r²SCAN can choose the wrong magnetic order, or give one to a crystal that really has none."], "caution": "Some of these results are doubtful; see the notes after them.", "values": {"electron_mass_mₑ": 3.0, "electron_masses_by_direction_mₑ": {"along b": 1.2, "along c": 5.8, "normal to the bc plane": "over 50"}, "electron_density_of_states_mass_mₑ": 6.7, "effective_density_of_conduction_states_at_300_K_per_cm3": 4.4e+20, "distance_to_the_next_conduction_band_of_its_spin_eV": 0.0, "hole_mass_mₑ": 3.5, "hole_masses_by_direction_mₑ": {"along c": 1.5, "along b": 4.9, "normal to the bc plane": "over 50"}, "hole_density_of_states_mass_mₑ": 11, "effective_density_of_valence_states_at_300_K_per_cm3": 9.2e+20, "distance_to_the_next_valence_band_of_its_spin_eV": 0.0}, "structure": {"cell": {"a": 7.799, "b": 8.917, "c": 10.066, "beta": 114.62}, "sites": [["Ag", "8f", 0.2151, 0.057, 0.4909], ["As", "8f", 0.2228, 0.2553, 0.7886], ["O", "4e", 0, 0.666, 0.25], ["O", "8f", 0.1315, 0.1336, 0.0792], ["O", "8f", 0.2374, 0.0731, 0.8269], ["O", "8f", 0.2478, 0.2446, 0.3702]], "relaxed_in": "r²SCAN", "starting_structure": "a guess, made by putting other elements into another crystal's structure, and relaxing or resizing it with learned potentials"}, "ground_state": {"method": "r²SCAN", "program": "dft", "energy_above_hull_meV_per_atom": 48, "magnetic_order": "antiferromagnetic"}, "notes_on_the_results": {"notes": ["Electrons: 1.21 mₑ along b, 5.84 along c and 92 normal to the bc plane, with a harmonic mean of 2.98. Their density-of-states mass, with all bands and valleys, is 6.72 mₑ. At the edge's own wavevector, the next band of its spin lies 0.03 eV higher. Among the states within 0.1 eV of the edge, that vertical distance falls to zero.", "Holes: 1.52 mₑ along c, 4.91 along b and 260 normal to the bc plane, with a harmonic mean of 3.47. Their density-of-states mass, with all bands and valleys, is 11.0 mₑ. At the edge's own wavevector, the next band of its spin lies 0.01 eV lower. Among the states within 0.1 eV of the edge, that vertical distance falls to zero.", "The gap of these bands, 0.71 eV, is well under HSE06's, 2.17, so their edges may be other states than the real ones, or have other shapes.", "The magnetic cell is twice as large as the crystal's primitive cell. That folds the bands, so the next band can be the same one, brought from another wavevector.", "The remaining notes are on the crystal's structure and ground state.", "Without a U, the gap in r²SCAN of a compound with moments on an open d shell can be several times too narrow."]}, "run_times": {"this_property": ["r²SCAN single point with band energies, 11 runs (44 atoms, 60 k-points, spin-polarised): from 28 s (bands at 2 k-points) to 3.3 min (bands at 160 k-points) on 16 vCPUs (AMD EPYC), summing to 26 min.", "BoltzTraP2, band interpolation and Boltzmann transport (44 atoms, 16 bands, 726 irreducible k-points): 18 s on 4 vCPUs (Intel Xeon).", "Together these used 6.9 vCPU-hours."]}}